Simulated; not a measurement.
{"formula": "Na2RaSn", "space_group": "Pmmn", "property": "Bader charges", "method": {"name": "r²SCAN, with Bader's analysis of the density", "program": "our DFT code", "known_error": "In our tests on over 100 crystals, our DFT code's and VASP's mean charges of an element differed by 0.01 e in the median, and by about 0.3 e at most, in perchlorates, where our DFT code's match a calculation with all the electrons."}, "notes": ["A Bader charge is not an oxidation state: in a salt it's usually smaller, and in an alloy it also counts how the atoms share the space.", "Our own script averages the atoms' charges, and gives any maximum of the density on a bond between two like atoms of a non-metal or metalloid to those atoms.", "Electrons between the atoms, as in an electride, count as an atom's unless the density has a maximum there.", "The values leave out spin–orbit coupling.", "The remaining notes are on the crystal's structure and ground state.", "Nearly all the compounds of Ra from which the hull is built are copies of like elements' compounds, so a missing competing phase is likelier than usual."], "caution": "The crystal's structure or ground state is in some doubt; see the notes after the results.", "values": {"mean_charges_e": {"Na": 0.71, "Ra": 1.12, "Sn": -2.54}, "mean_basin_volumes_Å3": {"Na": 13.7, "Ra": 43.9, "Sn": 79.8}}, "structure": {"origin_choice": 2, "cell": {"a": 5.56, "b": 7.045, "c": 7.712}, "sites": [["Na", "4e", 0.25, 0.0236, 0.0997], ["Ra", "2a", 0.25, 0.25, 0.5669], ["Sn", "2b", 0.25, 0.75, 0.7568]], "relaxed_in": "r²SCAN", "starting_structure": "a guess, made by putting other elements into another crystal's structure, with its cell estimated from like compounds, by learned potentials and a fit to DFT's volumes"}, "ground_state": {"method": "r²SCAN", "program": "our DFT code", "energy_above_hull_meV_per_atom": 0, "magnetic_order": "none"}, "notes_on_the_results": {"notes": ["The remaining notes are on the crystal's structure and ground state.", "The ground state's bands, in r²SCAN, touch or overlap only slightly, and that functional can close a real gap."]}, "run_times": {"this_property": ["Our DFT code, r²SCAN single point with Bader charges (8 atoms, 300 k-points): 58 s on 4 vCPUs (Intel Xeon)."]}}